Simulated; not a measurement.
{"series": "Adsorption of N on bare silicides and aluminides, beyond DFT", "what_changes": "the compound", "about": "These values are gathered from the members' own records, and the series may have further members that aren't given here. A pair of members is compared in the methods that have both. The methods disagree on it if two put it in opposite orders, each by more than any stated margin, and it's otherwise too close to tell if one is within that margin. Signs are counted likewise. A percentage is null where the mean size is within the margin. Agreement between methods doesn't show that they're right.", "quantities": [{"quantity": "adsorption energy, in eV", "methods_and_checks": ["Plane-wave PAW DFT, with one adsorbate in a periodic slab's cell. A learned potential proposed the poses, r²SCAN+rVV10 relaxed the best, and the other functionals took its lowest structure, which they relaxed again on metals and left as it was elsewhere, so another form may be lower in them. Each value is for the lowest structure found in which the adsorbate stays whole, counted from the clean slab and the free adsorbate, and is negative for binding. A member that reacted in every start, or in effect in its lowest structure, is missing. Reactions weren't searched for and no barrier was calculated, so a member with no remark on a lower product may be only metastable too. Members can also differ in their cell, as each one's coverage shows, and unlike surfaces in their slab's thickness and in how fully they're ended. The methods beyond DFT are single points on r²SCAN+rVV10's structures. The RPA takes the whole slab and PBEsol's orbitals, and rSE adds renormalised single excitations. A CCSD(T)-corrected value is RPA+rSE's on the slab, or failing that r²SCAN+rVV10's, plus CCSD(T)'s difference from it on a capped cluster."], "members": [{"member": "bare C54-TiSi₂(001)", "note": "0.6 per nm²; N bonded to the surface's Si at 1.75 Å; counted from a metastable form of the clean slab; in r²SCAN+rVV10 its class is unchecked against measurements; its own record has a doubt; in RPA its class is unchecked against measurements", "RPA": -6.38, "r²SCAN+rVV10": -6.68, "rev-vdW-DF2": -6.87, "optB88-vdW": -6.85, "RPBE": -6.35}, {"member": "bare NiSi(010), in the setting Pnma, whose b is the shortest axis", "note": "0.9 per nm²; N bonded to the surface's Si at 1.73 Å; counted from a metastable form of the clean slab; in r²SCAN+rVV10 its class is unchecked against measurements; in RPA its class is unchecked against measurements", "RPA": -5.62, "r²SCAN+rVV10": -5.95, "rev-vdW-DF2": -6.22, "vdW-DF2": -5.8, "RPBE": -5.46}], "agreement": {"margin": 0.05, "all methods": {"on_each_member's_sign": {"agree": 2, "disagree": 0}, "on_each_pair's_order": {"agree": 1, "disagree": 0}}, "r²SCAN+rVV10 against RPA": {"on_each_member's_sign": {"agree": 2, "disagree": 0}, "on_each_pair's_order": {"agree": 1, "disagree": 0}, "mean_difference": -0.315, "mean_absolute_difference_as_percent_of_the_mean_size": 5.2, "mean_absolute_difference_in_changes_between_members_as_percent_of_their_mean_size": 3.9}, "rev-vdW-DF2 against RPA": {"on_each_member's_sign": {"agree": 2, "disagree": 0}, "on_each_pair's_order": {"agree": 1, "disagree": 0}, "mean_difference": -0.545, "mean_absolute_difference_as_percent_of_the_mean_size": 9.1, "mean_absolute_difference_in_changes_between_members_as_percent_of_their_mean_size": 14.5}, "RPBE against RPA": {"on_each_member's_sign": {"agree": 2, "disagree": 0}, "on_each_pair's_order": {"agree": 1, "disagree": 0}, "mean_difference": 0.095, "mean_absolute_difference_as_percent_of_the_mean_size": 1.6, "mean_absolute_difference_in_changes_between_members_as_percent_of_their_mean_size": 17.1}}}]}